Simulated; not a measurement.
{"material": "Fm-3m Pd(110) on F-43m GaP(110)", "family": "metals on semiconductors and insulators", "design": {"substrate": "GaP", "film": "Pd", "fit": 1}, "method": "One abrupt interface between two stoichiometric slabs in vacuum, at 0 K, with the film strained to the substrate. Indices are on the axes of each space group's standard setting. Each crystal was relaxed beforehand in r²SCAN+rVV10 in VASP. The learned potential PET-MAD ranked its faces and endings, and with D3 chose the arrangement, and but for magnetic metals and some other magnets set the film's thinning and inner displacements and each slab's far face, which DFT holds as they are. r²SCAN+rVV10 in our DFT code (PAW, 480 eV, dipole correction) relaxed up to 6 Å on each side of the interface, and the same atoms of each slab alone, for up to three pairs of endings. The values are those of the pair with the highest work of separation less the cost of its two cuts, which is the potential's less what the bare slabs gain in DFT. Band edges are those of the unstrained bulk crystals in HSE06, plus any spin–orbit shift from r²SCAN in VASP, lined up by the atoms' potentials in each slab's middle, and followed to the interface along any field there.", "check_against_measurements": {"summary": "The barriers were compared with published measurements on 249 pairs, whatever face was measured and with a pair's two barriers related by its measured gap, and were 0.45 eV off for electrons and 0.53 for holes (root mean square), with the largest misses on wide gaps. Their differences between two substrates under one metal beat predicting none, though for electrons only narrowly without the gaps of over 5 eV, but those between two metals on one substrate didn't: they were 0.44 eV off against 0.38, though 70% of those measured at 0.2 eV or more had the right sign. The works were compared with those of 62 pairs, mostly from liquid drops on ceramics or glass and then raised by 28% (the median by which the solid metals' calculated surface energies exceed their liquids' measured surface tensions), and were 0.76 J/m² too high on average, most of all on nitrides, SiC and diamond, and their differences were worse than predicting none (1.04 against 0.54 J/m²). The dipole is unchecked. Where two metals' barriers were calculated to differ by 0.65 eV or more, the measured difference was typically a third of that, so a ranking of metals is the calculation's, and may not hold in real contacts. The 25 electron barriers that were calculated at 0.6 eV or less, with 1.5 eV or more for holes, were 0.5 eV too low on average. About a fifth of the library was added after this comparison: most of its magnets, ordered alloys and semimetals, every crystal of over 24 atoms, and those with Pr, Nd or a noble gas. Eleven electron barriers with those metals, seven of them Cr's, were then 0.77 eV off, or 0.43 without Cr on BN, which was 2.2 eV too low. Three more were stopped unfinished.", "properties": {"electron barrier": {"bar": "missed, with an error in a change of substrate of 0.63 eV, against a bar of 0.40 and 1.31 for predicting no change", "least_change_taken_as_resolved": "0.65 eV"}, "hole barrier": {"bar": "missed, with an error in a change of substrate of 0.80 eV, against a bar of 0.40 and 1.71 for predicting no change", "least_change_taken_as_resolved": "0.8 eV"}}, "failed": {"a barrier's change between two metals on one substrate": "an error of 0.44 eV, against a bar of 0.40 and 0.38 for predicting no change", "work of separation": "an error in a change of 1.04 J/m², against a bar of 0.45 and 0.54 for predicting no change"}}, "known_limit": "Against measurements of liquid metals on crystals with a gap, this method's works of separation did worse than predicting no change. They are those of ideal, clean faces, and can be many times the measured ones, above all on diamond, SiC and nitrides. Our DFT code often warns that a k-mesh, which is shifted off Γ, lacks the crystal's symmetry. For 107 bulk crystals with that warning, the HSE06 gaps were within 0.1 eV of VASP's. Its effect on the slabs is untested.", "warnings": ["Nothing tests how far the two crystals would react in time, or whether this interface could be grown. Other faces, endings or oxygen contents can give very different values."], "substrate": {"formula": "GaP", "space_group": "F-43m", "lattice_lengths_A": [5.434, 5.434, 5.434], "face": "(110)", "cells_in_the_ending": 1, "outer_planes_before_relaxing": "GaP, GaP at 1.9 Å", "on_the_relaxed_bare_face": "each element's outermost atom lies at a depth of 0.0 Å for P and 0.6 Å for Ga", "hse06_gap_eV": 2.21, "r2scan_rvv10_gap_without_spin_orbit_coupling_eV": 1.79, "spin_orbit_coupling_included": true, "bare_ionisation_energy_eV": 5.75, "bare_electron_affinity_eV": 3.54}, "film": {"formula": "Pd", "space_group": "Fm-3m", "lattice_lengths_A": [3.897, 3.897, 3.897], "face": "(110)", "cells_in_the_ending": 1, "outer_planes_before_relaxing": "Pd, Pd at 1.4 Å, Pd at 2.8 Å", "note": "The lattice lengths are the unstrained crystal's, and the bare levels the strained film's.", "bare_work_function_eV": 4.93}, "fit": "2 cells of Pd(110) on 1 of GaP(110), with [001] along [1-10], in 20.9 Å² and 38 atoms; the film is strained by −1.4% and −1.4% in the plane and +1.9% along its normal", "values": {"electron_barrier_eV": 1.38, "hole_barrier_eV": 0.84, "work_of_separation_J_per_m2": 2.67, "shortest_distance_across_A": 2.23, "interface_dipole_eV": 0.02}, "standard_errors": {}, "definitions": {"electron_barrier_eV": "The substrate's conduction edge less the Fermi level.", "hole_barrier_eV": "The Fermi level less the substrate's valence edge.", "work_of_separation_J_per_m2": "The energy to part the interface into two relaxed slabs, with the film still strained.", "shortest_distance_across_A": "The shortest distance between an atom of the substrate and one of the film.", "interface_dipole_eV": "How far joining raises the film's levels against the substrate's, from where a common vacuum level puts them."}, "search": ["the learned potential PET-MAD, with D3's dispersion, relaxed 32 placings, and has a work of separation of 2.72 J/m² for this one", "GaP ends, before relaxing and in one cell of its face, in GaP, GaP at 1.9 Å"], "other_endings": [], "bonding": "shortest distance across 2.23 Å (Pd–P, the film's atom first); contacts within 1.17 times their covalent radii and 0.7 Å of both atoms' shortest: Pd–P 9.6 per nm² at 2.23–2.34 Å, Pd–Ga 9.6 per nm² at 2.53 Å", "structure": {"cell_A": [[3.843, 0.0, 0.0], [0.0, 5.434, 0.0], [0.0, 0.0, 44.8]], "symbols": "Ga P Ga P Ga P Ga P Ga P Ga P Ga P Ga P Ga P Ga P Pd Pd Pd Pd Pd Pd Pd Pd Pd Pd Pd Pd Pd Pd Pd Pd Pd Pd", "substrate_atoms": 20, "positions_from_the_learned_potential_A": [[1.92, 2.34, 7.84], [3.84, 1.2, 7.24], [3.84, 0.0, 9.29], [1.92, 4.08, 9.38], [1.92, 2.7, 11.31], [3.84, 1.34, 11.27], [0.0, 0.0, 13.21], [1.92, 4.08, 13.21], [1.92, 2.72, 15.13], [0.0, 1.36, 15.13], [0.0, 0.0, 17.05], [1.92, 4.08, 17.05], [1.92, 2.72, 18.97], [0.0, 1.36, 18.97], [0.0, 0.01, 20.9], [1.92, 4.09, 20.87], [1.92, 2.69, 22.73], [3.84, 1.35, 22.83], [3.84, 0.03, 24.78], [1.92, 3.98, 24.69], [1.91, 0.03, 37.56], [3.83, 1.39, 36.25], [1.91, 0.03, 34.82], [3.83, 1.39, 33.42], [1.91, 0.03, 32.04], [3.83, 1.38, 30.64], [1.91, 0.02, 29.24], [3.83, 1.39, 27.85], [1.91, 0.09, 26.41], [1.91, 2.74, 37.56], [3.83, 4.1, 36.25], [1.91, 2.75, 34.82], [3.83, 4.11, 33.42], [1.91, 2.75, 32.04], [3.83, 4.11, 30.64], [1.91, 2.74, 29.26], [3.83, 4.1, 27.84], [1.91, 2.73, 26.5]], "relaxed_positions_A": [[1.92, 2.34, 7.84], [3.84, 1.2, 7.24], [3.84, 0.0, 9.29], [1.92, 4.08, 9.38], [1.92, 2.7, 11.31], [3.84, 1.34, 11.27], [0.0, 0.0, 13.21], [1.92, 4.08, 13.21], [1.92, 2.72, 15.13], [0.0, 1.36, 15.13], [0.0, 0.0, 17.05], [1.92, 4.08, 17.05], [1.92, 2.72, 18.97], [0.0, 1.36, 18.97], [-0.0, 0.01, 20.9], [1.92, 4.09, 20.88], [1.92, 2.68, 22.75], [3.84, 1.35, 22.84], [3.84, -0.01, 24.78], [1.92, 3.97, 24.71], [1.92, 0.01, 37.61], [3.84, 1.37, 36.3], [1.92, 0.01, 34.88], [3.84, 1.37, 33.48], [1.92, 0.01, 32.1], [3.84, 1.36, 30.7], [1.92, 0.02, 29.28], [3.84, 1.39, 27.9], [1.92, 0.13, 26.43], [1.92, 2.72, 37.61], [3.84, 4.08, 36.3], [1.92, 2.73, 34.88], [3.84, 4.08, 33.48], [1.92, 2.73, 32.1], [3.84, 4.09, 30.7], [1.92, 2.73, 29.33], [3.84, 4.12, 27.89], [1.92, 2.77, 26.58]], "largest_force_eV_per_A": 0.014}, "run_times": ["structure search with the learned potential PET-MAD and D3 (38 atoms): 86 s on 16 vCPUs (AMD EPYC).", "r²SCAN+rVV10 potentials and edges of a bulk crystal in our DFT code (2 atoms): 3 s on 16 vCPUs (AMD EPYC).", "HSE06 band edges of a bulk crystal in our DFT code (2 atoms): 8 s on 16 vCPUs (Intel Xeon).", "r²SCAN+rVV10 relaxation of a slab in our DFT code, 3 runs (18 to 38 atoms): 16 to 94 s each on 16 vCPUs (AMD EPYC, Intel Xeon).", "r²SCAN+rVV10 single point of a slab in our DFT code, 3 runs (18 to 38 atoms): 17 to 66 s each on 16 vCPUs (Intel Xeon)."]}